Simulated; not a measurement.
{"formula": "In6IrCl10", "space_group": "P-1", "property": "plasma frequency and Fermi velocity", "method": {"name": "r²SCAN+rVV10", "program": "The DFT code and BoltzTraP2 26.3.1", "known_error": "In our tests on 28 metals, its plasma frequencies missed the measured ones by 13% in the median and were mostly too high, most of all in the magnets Fe and FeSn, at 1.7 and 2.6 times the measured."}, "notes": ["BoltzTraP2 interpolated the bands from 632 irreducible k-points. The sums over the Fermi surface are at 300 K, without spin–orbit coupling. The plasma frequency is Drude's, unscreened. All electrons are taken to have one mean free path λ, which isn't calculated. Correlations that make electrons heavier are left out."], "caution": "Some of these results are doubtful; see the notes after them.", "values": {"plasma_frequency_eV": 1.05, "rms_fermi_velocity_1e5_m_per_s": 2.88, "resistivity_times_mean_free_path_1e-16_ohm_m2": 128, "lowest_plasma_frequency_eV": 0.07, "highest_plasma_frequency_eV": 1.81, "resistivity_times_mean_free_path_along_best_axis_1e-16_ohm_m2": 43.2, "resistivity_times_mean_free_path_along_worst_axis_1e-16_ohm_m2": null}, "structure": {"cell": {"a": 7.054, "b": 8.267, "c": 8.755, "alpha": 97.56, "beta": 108.05, "gamma": 99.52}, "sites": [["In", "2i", 0.0533, 0.0212, 0.3093], ["In", "2i", 0.1062, 0.718, 0.9885], ["In", "2i", 0.3855, 0.1549, 0.1386], ["Ir", "1a", 0, 0, 0], ["Cl", "2i", 0.0459, 0.7997, 0.4812], ["Cl", "2i", 0.1969, 0.5321, 0.1909], ["Cl", "2i", 0.3226, 0.6102, 0.8206], ["Cl", "2i", 0.4251, 0.2027, 0.4443], ["Cl", "2i", 0.4238, 0.0858, 0.8279]], "relaxed_in": "r²SCAN+rVV10", "starting_structure": "a guess, made by putting other elements into another crystal's structure, and relaxing or resizing it with learned potentials"}, "ground_state": {"method": "r²SCAN+rVV10", "program": "dft", "energy_above_hull_meV_per_atom": 43, "magnetic_order": "none"}, "notes_on_the_results": {"notes": ["The plasma frequency is 1.81 eV along a, 0.19 at 4° from the normal to the ab plane and 0.07 at 7° from the normal to the ac plane, with a root mean square of 1.05. On their own k-mesh, these sums have 0.14 states per eV and atom at the Fermi level.", "The resistivity times λ is 43.2 × 10⁻¹⁶ Ω m² along a, 4000 at 5° from the normal to the ab plane and 28000 at 6° from the normal to the ac plane, with a harmonic mean of 128. A product of over 999 isn't given as a value, since it is only rough, and the k-mesh's noise can make it far too low.", "A plasma frequency under 0.2 eV may be mostly the k-mesh's noise.", "Its free electrons move almost only along one direction. Such a metal often opens a gap by a Peierls distortion, which needs a larger cell or less symmetry than the relaxation allows.", "The remaining notes are on the crystal's structure and ground state.", "The ground state's Fermi level lies about 0.3 eV below a gap of about 2.1 eV, with 1 hole between them for every 17 atoms.", "In our runs, under 1% of the halogen-rich crystals that began from a measured structure were metals without moments. So the real crystal may distort, split its valences or take moments, and have a gap, though HSE06 seldom opened one in such a metal's own structure."]}, "run_times": {"this_property": ["r²SCAN+rVV10 single point with band energies, 5 runs (17 atoms, 96 k-points): from 31 s (bands at 88 k-points) to 85 s (bands at 320 k-points) on 16 vCPUs (Intel Xeon), summing to 4.9 min.", "BoltzTraP2, band interpolation and Boltzmann transport, 3 runs (17 atoms, 2 bands): from 2 s (88 irreducible k-points) to 3 s (632 irreducible k-points) on 4 vCPUs (AMD EPYC), summing to 8 s.", "Together these used 79 vCPU-minutes."]}}